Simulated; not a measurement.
{"formula": "TiP2O7", "space_group": "P2_1/c", "property": "orbital make-up of the electronic states", "method": {"name": "r²SCAN, with Löwdin's projections of the states", "program": "our DFT code", "known_error": "In our tests on 61 crystals, our DFT code and VASP agreed within 0.05 eV on a centre and 1 point on a share nine times in ten, but another choice of orbitals often changes a share by 10 to 60% of itself, and typically moves a centre by 0.1 eV, or by 0.3 for an early metal's d and 0.7 for a metal's p."}, "notes": ["Our DFT code projects the states on free atoms' orbitals, made orthogonal by Löwdin's method, and our own script averages over energy, so counts and shares are approximate.", "A shell's centre is the mean energy of the middle 80% of its filled states, over all its element's atoms, and its marks are the means around their 10% and 90% points. Its count includes its share of the bonds, so a formally empty shell has one too.", "What a shell has below the lowest energy that is counted, as in the 2s bands of N, O and F, is left out, so its count can be short.", "Energies are from the valence-band top, and states are counted down to −12 eV. A shell may have gaps between its marks, so its centre is a mean and needn't be a level. Weight in a distant band can pull a mark far out, and the centre too.", "The shares of the highest filled and the lowest empty state are means over any states that are degenerate with them. Those within 0.3 eV can differ, since a flatter band nearby can outweigh that state.", "The rest of the states lies in shells that aren't named, such as most elements' outer s, or in no orbital, as between the atoms. Most metals' empty p shells aren't projected on, so their neighbours' counts and shares take in part of that weight.", "The remaining notes are on the crystal's structure and ground state.", "In a wide-gap oxide of Ti, V, Nb, Ta, Mo or W, the gap in r²SCAN is typically 0 to 15% below the measured edge of absorption, by our tests."], "structure": {"cell": {"a": 5.065, "b": 12.515, "c": 9.523, "beta": 121.24}, "sites": [["Ti", "4e", 0.1198, 0.1498, 0.3427], ["P", "4e", 0.2905, 0.6917, 0.5635], ["P", "4e", 0.4023, 0.0225, 0.6952], ["O", "4e", 0.0395, 0.6811, 0.385], ["O", "4e", 0.1644, 0.5283, 0.225], ["O", "4e", 0.1849, 0.7416, 0.1583], ["O", "4e", 0.2687, 0.1128, 0.5713], ["O", "4e", 0.3418, 0.573, 0.6337], ["O", "4e", 0.4049, 0.2301, 0.9122], ["O", "4e", 0.4309, 0.0593, 0.3477]], "relaxed_in": "r²SCAN", "starting_structure": "a guess, made by putting other elements into another crystal's structure, and relaxing or resizing it with learned potentials"}, "values": {"filled_shells": {"Ti 3d": {"electrons_per_atom": 1.9, "centre_eV": -3.83, "lower_mark_eV": -6.9, "upper_mark_eV": -1.3}, "P 3p": {"electrons_per_atom": 1.0, "centre_eV": -5.26, "lower_mark_eV": -8.5, "upper_mark_eV": -2.1}, "O 2p": {"electrons_per_atom": 5.0, "centre_eV": -2.84, "lower_mark_eV": -6.6, "upper_mark_eV": -0.5}}, "shares_within_0.3_eV_of_the_valence_band_top_percent": {"O 2p": 98, "Ti 3d": 1, "the rest": 1}, "shares_within_0.3_eV_of_the_conduction_band_bottom_percent": {"Ti 3d": 82, "O 2p": 11, "P 3p": 3, "the rest": 4}, "shares_of_the_highest_filled_state_percent": {"O 2p": 98, "the rest": 1}, "shares_of_the_lowest_empty_state_percent": {"Ti 3d": 85, "O 2p": 6, "P 3p": 6, "the rest": 3}}, "ground_state": {"method": "r²SCAN", "program": "our DFT code", "energy_above_hull_meV_per_atom": 0, "magnetic_order": "none"}, "run_times": {"this_property": ["Our DFT code, r²SCAN single point with density of states (40 atoms, 45 k-points, 385-point k-mesh for the density of states): 82 s on 16 vCPUs (AMD EPYC)."]}}